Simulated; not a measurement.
{"formula": "NaBi(SO4)2", "space_group": "P2_1/m", "property": "Bader charges", "method": {"name": "r²SCAN, with Bader's analysis of the density", "program": "our DFT code", "known_error": "In our tests on over 100 crystals, our DFT code's and VASP's mean charges of an element differed by 0.01 e in the median, and by about 0.3 e at most, in perchlorates, where our DFT code's match a calculation with all the electrons."}, "notes": ["A Bader charge is not an oxidation state: in a salt it's usually smaller, and in an alloy it also counts how the atoms share the space.", "Our own script averages the atoms' charges, and gives any maximum of the density on a bond between two like atoms of a non-metal or metalloid to those atoms.", "The values leave out spin–orbit coupling.", "The remaining notes are on the crystal's structure and ground state.", "With spin–orbit coupling a gap in r²SCAN is usually too narrow, so it needn't be nearer the real one than the gap without."], "structure": {"cell": {"a": 4.736, "b": 7.09, "c": 9.497, "beta": 96.14}, "sites": [["Na", "2e", 0.1517, 0.25, 0.3313], ["Bi", "2e", 0.1417, 0.25, 0.8169], ["S", "2e", 0.6502, 0.25, 0.0798], ["S", "2e", 0.664, 0.25, 0.5814], ["O", "2e", 0.3426, 0.25, 0.0885], ["O", "2e", 0.3575, 0.25, 0.6056], ["O", "2e", 0.6833, 0.25, 0.4304], ["O", "2e", 0.6897, 0.25, 0.9244], ["O", "4f", 0.1901, 0.5839, 0.345], ["O", "4f", 0.2101, 0.5828, 0.8518]], "relaxed_in": "r²SCAN", "starting_structure": "a guess, made by putting other elements into another crystal's structure, and relaxing or resizing it with learned potentials"}, "values": {"mean_charges_e": {"Na": 0.92, "Bi": 2.2, "S": 4.07, "O": -1.41}, "mean_basin_volumes_Å3": {"Na": 8.6, "Bi": 16.9, "S": 3.5, "O": 15.8}}, "ground_state": {"method": "r²SCAN", "program": "our DFT code", "energy_above_hull_meV_per_atom": 0, "magnetic_order": "none"}, "notes_on_the_results": {"notes": ["The remaining notes are on the crystal's structure and ground state.", "Without spin–orbit coupling, a wide gap in r²SCAN of an oxide of Bi is typically within about 10% of the measured edge of absorption."]}, "run_times": {"this_property": ["Our DFT code, r²SCAN single point with Bader charges (24 atoms, 140 k-points): 11 s on 16 vCPUs (AMD EPYC)."]}}